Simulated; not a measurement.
{"series": "Adsorption of MoOCl4 on TiN(111)", "what_changes": "how the surface is ended", "about": "These values are gathered from the members' own records, and the series may have further members that aren't given here. A pair of members is compared in the methods that have both. The methods disagree on it if two put it in opposite orders, each by more than any stated margin, and it's otherwise too close to tell if one is within that margin. Signs are counted likewise. A percentage is null where the mean size is within the margin. Agreement between methods doesn't show that they're right.", "quantities": [{"quantity": "adsorption energy, in eV", "methods_and_checks": ["Plane-wave PAW DFT, with one adsorbate in a periodic slab's cell. A learned potential proposed the poses, r²SCAN+rVV10 relaxed the best, and the other functionals took its lowest structure, which they relaxed again on metals and left as it was elsewhere, so another form may be lower in them. Each value is for the lowest structure found in which the adsorbate stays whole, counted from the clean slab and the free adsorbate, and is negative for binding. A member that reacted in every start, or in effect in its lowest structure, is missing. Reactions weren't searched for and no barrier was calculated, so a member with no remark on a lower product may be only metastable too. Members can also differ in their cell, as each one's coverage shows, and unlike surfaces in their slab's thickness and in how fully they're ended."], "members": [{"member": "TiN(111), with a full layer of NH in the places of the next N", "note": "1.1 per nm²; hydrogen-bonded; its class is unchecked against measurements", "r²SCAN+rVV10": -2.89, "rev-vdW-DF2": -2.35, "vdW-DF2": -2.5}, {"member": "TiN(111), with a full layer of O in the places of the next N", "note": "1.1 per nm²; Cl bonded to the surface's Ti at 2.46 Å, with 3 Ti–N bonds of the slab opened; its class is unchecked against measurements", "r²SCAN+rVV10": -1.95, "rev-vdW-DF2": -1.42, "vdW-DF2": -2.24}, {"member": "TiN(111), with a full layer of O in the places of the next N, and H on one O in three", "note": "1.1 per nm²; O bonded to the surface's Ti at 1.91 Å, hydrogen-bonded, with 3 Ti–N bonds of the slab opened; its class is unchecked against measurements", "r²SCAN+rVV10": -2.18, "rev-vdW-DF2": -1.42, "vdW-DF2": -2.21}], "agreement": {"margin": 0.05, "all methods": {"on_each_member's_sign": {"agree": 3, "disagree": 0}, "on_each_pair's_order": {"agree": 2, "disagree": 0, "too_close_to_tell": 1}}, "rev-vdW-DF2 against r²SCAN+rVV10": {"on_each_member's_sign": {"agree": 3, "disagree": 0}, "on_each_pair's_order": {"agree": 2, "disagree": 0, "too_close_to_tell": 1}, "mean_difference": 0.61, "mean_absolute_difference_as_percent_of_the_mean_size": 26.1, "mean_absolute_difference_in_changes_between_members_as_percent_of_their_mean_size": 24.5}, "vdW-DF2 against r²SCAN+rVV10": {"on_each_member's_sign": {"agree": 3, "disagree": 0}, "on_each_pair's_order": {"agree": 2, "disagree": 0, "too_close_to_tell": 1}, "mean_difference": 0.0233, "mean_absolute_difference_as_percent_of_the_mean_size": 10.1, "mean_absolute_difference_in_changes_between_members_as_percent_of_their_mean_size": 72.3}}}]}